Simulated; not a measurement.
{"material": "Fd-3m C(100) on P6₃/mmc AgAlO₂(11-20)", "family": "junctions of semiconductors and insulators", "design": {"substrate": "AgAlO2", "film": "C", "fit": 1}, "method": "One abrupt interface between two stoichiometric slabs in vacuum, at 0 K, with the film strained to the substrate. Indices are on the axes of each space group's standard setting. Each crystal was relaxed beforehand in r²SCAN+rVV10 in VASP. The learned potential PET-MAD ranked its faces and endings, and with D3 chose the arrangement, and but for magnetic metals and some other magnets set the film's thinning and inner displacements and each slab's far face, which DFT holds as they are. r²SCAN+rVV10 in our DFT code (PAW, 480 eV, dipole correction) relaxed up to 6 Å on each side of the interface, and the same atoms of each slab alone, for up to three pairs of endings. The values are those of the pair with the highest work of separation less the cost of its two cuts, which is the potential's less what the bare slabs gain in DFT. Band edges are those of the unstrained bulk crystals in HSE06, plus any spin–orbit shift from r²SCAN in VASP, lined up by the atoms' potentials in each slab's middle, and followed to the interface along any field there.", "check_against_measurements": {"summary": "The valence offsets were compared with published measurements on 103 pairs, whatever face was measured, and the conduction offsets on 40, many of them derived from measured gaps. They were 0.91 and 0.93 eV off (root mean square). Half of the valence offsets were within 0.38 eV, but 19 missed by over 1 eV, and the worst by 3.9 eV. Sorted afterwards, those with a face that is said to be made neutral by a partly filled plane, or with a warning of a field, did no better than predicting no change, and those with a gap of over 6 eV were about 1.2 eV off. The work and the dipole are unchecked. About a fifth of the library was added after this comparison: most of its magnets, ordered alloys and semimetals, every crystal of over 24 atoms, and those with Pr, Nd or a noble gas.", "properties": {"valence offset": {"bar": "missed, with a mean error in a change of 0.92 eV, against a bar of 0.35 and 1.76 for predicting no change", "least_change_taken_as_resolved": "0.95 eV"}, "conduction offset": {"bar": "missed, with a mean error in a change of 0.70 eV, against a bar of 0.35 and 1.42 for predicting no change", "least_change_taken_as_resolved": "0.95 eV"}}}, "known_limit": "Our DFT code often warns that a k-mesh, which is shifted off Γ, lacks the crystal's symmetry. For 107 bulk crystals with that warning, the HSE06 gaps were within 0.1 eV of VASP's. Its effect on the slabs is untested.", "warnings": ["Nothing tests how far the two crystals would react in time, or whether this interface could be grown. Other faces, endings or oxygen contents can give very different values."], "caution": "Some of these results are doubtful; see the notes after them.", "substrate": {"formula": "AgAlO2", "space_group": "P6_3/mmc", "lattice_lengths_A": [2.869, 2.869, 12.224], "face": "(11-20)", "cells_in_the_ending": 1, "outer_planes_before_relaxing": "Ag₂Al₂O₄, Ag₂Al₂O₄ at 1.4 Å, Ag₂Al₂O₄ at 2.9 Å", "on_the_relaxed_bare_face": "each element's outermost atom lies at a depth of 0.0 Å for Ag, 0.1 Å for O and 0.4 Å for Al", "hse06_gap_eV": 2.88, "r2scan_rvv10_gap_without_spin_orbit_coupling_eV": 1.92, "spin_orbit_coupling_included": true, "bare_ionisation_energy_eV": 6.08, "bare_electron_affinity_eV": 3.2}, "film": {"formula": "C", "space_group": "Fd-3m", "lattice_lengths_A": [3.559, 3.559, 3.559], "face": "(100)", "cells_in_the_ending": 1, "outer_planes_before_relaxing": "C, C at 0.9 Å, C at 1.8 Å, C at 2.7 Å", "note": "The lattice lengths are the unstrained crystal's, and the bare levels the strained film's.", "hse06_gap_eV": 5.3, "r2scan_rvv10_gap_without_spin_orbit_coupling_eV": 4.34, "spin_orbit_coupling_included": false, "bare_ionisation_energy_eV": 6.44, "bare_electron_affinity_eV": 1.13}, "fit": "10 cells of C(100) on 1 of AgAlO₂(11-20), with [011] along [1-100], in 60.7 Å² and 284 atoms; the film is strained by −1.3% and −2.9% in the plane and +0.5% along its normal", "values": {"valence_offset_eV": 0.91, "conduction_offset_eV": 3.34, "work_of_separation_J_per_m2": 1.84, "shortest_distance_across_A": 1.44, "interface_dipole_eV": 1.27, "alignment": "staggered (type II), with the lower conduction edge in AgAlO₂ and the higher valence edge in C"}, "standard_errors": {}, "definitions": {"valence_offset_eV": "The film's valence edge less the substrate's.", "conduction_offset_eV": "The film's conduction edge less the substrate's.", "work_of_separation_J_per_m2": "The energy to part the interface into two relaxed slabs, with the film still strained.", "shortest_distance_across_A": "The shortest distance between an atom of the substrate and one of the film.", "interface_dipole_eV": "How far joining raises the film's levels against the substrate's, from where a common vacuum level puts them."}, "search": ["the learned potential PET-MAD, with D3's dispersion, relaxed 32 placings, and has a work of separation of 1.57 J/m² for this one", "AgAlO₂ ends, before relaxing and in one cell of its face, in Ag₂Al₂O₄, Ag₂Al₂O₄ at 1.4 Å, Ag₂Al₂O₄ at 2.9 Å", "C ends, before relaxing and in one cell of its face, in C, C at 0.9 Å, C at 1.8 Å, C at 2.7 Å", "the far face of C, away from the interface, is capped with hydrogen, which the count of atoms includes"], "other_endings": [], "bonding": "shortest distance across 1.44 Å (C–O, the film's atom first); contacts within 1.17 times their covalent radii and 0.7 Å of both atoms' shortest: C–O 3.3 per nm² at 1.44–1.45 Å, C–Al 3.3 per nm² at 2.02 Å, C–Ag 1.6 per nm² at 2.16 Å", "structure": {"cell_A": [[4.97, 0.0, 0.0], [0.0, 12.224, 0.0], [0.0, 0.0, 48.0]], "symbols": "Ag Ag Al Al O O O O Ag Ag Al Al O O O O Ag Ag Al Al O O O O Ag Ag Al Al O O O O Ag Ag Al Al O O O O Ag Ag Al Al O O O O Ag Ag Al Al O O O O Ag Ag Al Al O O O O Ag Ag Al Al O O O O Ag Ag Al Al O O O O Ag Ag Al Al O O O O Ag Ag Al Al O O O O Ag Ag Al Al O O O O C C C C C C C C C C C C C C C C H H C C C C C C C C C C C C C C C C H H C C C C C C C C C C C C C C C C H H C C C C C C C C C C C C C C C C H H C C C C C C C C C C C C C C C C H H C C C C C C C C C C C C C C C C H H C C C C C C C C C C C C C C C C H H C C C C C C C C C C C C C C C C H H C C C C C C C C C C C C C C C C H H C C C C C C C C C C C C C C C C H H", "substrate_atoms": 104, "positions_from_the_learned_potential_A": [[3.48, 3.05, 7.31], [1.5, 9.16, 7.32], [0.0, 12.22, 7.68], [0.0, 6.11, 7.68], [3.51, 0.93, 7.38], [1.46, 11.28, 7.38], [1.46, 7.04, 7.38], [3.51, 5.17, 7.38], [0.9, 3.06, 8.81], [4.07, 9.17, 8.81], [2.48, 12.22, 8.73], [2.49, 6.11, 8.73], [0.89, 0.98, 8.9], [4.08, 11.24, 8.9], [4.08, 7.09, 8.9], [0.89, 5.13, 8.9], [3.35, 3.06, 10.26], [1.62, 9.17, 10.26], [4.97, 12.22, 10.35], [4.97, 6.11, 10.35], [3.33, 0.95, 10.28], [1.64, 11.28, 10.28], [1.64, 7.06, 10.28], [3.33, 5.16, 10.28], [0.84, 3.06, 11.72], [4.13, 9.17, 11.72], [2.48, 0.0, 11.71], [2.48, 6.11, 11.71], [0.83, 0.96, 11.74], [4.14, 11.27, 11.74], [4.14, 7.07, 11.74], [0.83, 5.16, 11.74], [3.31, 3.06, 13.16], [1.66, 9.17, 13.16], [0.0, 0.0, 13.16], [0.0, 6.11, 13.16], [3.31, 0.95, 13.16], [1.66, 11.27, 13.16], [1.66, 7.07, 13.16], [3.31, 5.16, 13.16], [0.83, 3.06, 14.6], [4.14, 9.17, 14.6], [2.48, 0.0, 14.6], [2.48, 6.11, 14.6], [0.83, 0.95, 14.6], [4.14, 11.27, 14.6], [4.14, 7.07, 14.6], [0.83, 5.16, 14.6], [3.31, 3.06, 16.03], [1.66, 9.17, 16.03], [0.0, 0.0, 16.03], [0.0, 6.11, 16.03], [3.31, 0.95, 16.03], [1.66, 11.27, 16.03], [1.66, 7.07, 16.03], [3.31, 5.16, 16.03], [0.83, 3.06, 17.47], [4.14, 9.17, 17.47], [2.48, 0.0, 17.47], [2.48, 6.11, 17.47], [0.83, 0.95, 17.47], [4.14, 11.27, 17.47], [4.14, 7.07, 17.47], [0.83, 5.16, 17.47], [3.31, 3.06, 18.9], [1.66, 9.17, 18.9], [0.0, 0.0, 18.9], [0.0, 6.11, 18.9], [3.31, 0.95, 18.9], [1.66, 11.27, 18.9], [1.66, 7.07, 18.9], [3.31, 5.16, 18.9], [0.86, 3.04, 20.34], [4.14, 9.15, 20.35], [2.48, 12.22, 20.33], [2.48, 6.09, 20.33], [0.83, 0.95, 20.34], [4.14, 11.27, 20.33], [4.13, 7.04, 20.36], [0.82, 5.12, 20.32], [3.38, 3.01, 21.76], [1.66, 9.13, 21.75], [0.01, 12.19, 21.76], [0.0, 6.06, 21.76], [3.32, 0.93, 21.84], [1.65, 11.25, 21.7], [1.65, 7.01, 21.74], [3.32, 5.1, 21.81], [1.02, 2.98, 23.27], [4.16, 9.09, 23.25], [2.48, 12.03, 23.21], [2.48, 6.16, 23.22], [0.88, 0.92, 23.23], [4.15, 11.25, 23.2], [4.15, 6.93, 23.25], [0.88, 5.05, 23.19], [3.6, 2.93, 24.54], [1.67, 9.06, 24.54], [0.14, 12.13, 24.58], [0.14, 5.98, 24.6], [3.33, 0.56, 25.02], [1.56, 11.04, 24.38], [1.58, 7.07, 24.46], [3.32, 5.28, 25.02], [2.01, 7.79, 39.67], [1.85, 9.01, 38.82], [3.1, 9.01, 37.92], [3.1, 7.79, 37.03], [1.86, 7.79, 36.14], [1.86, 9.01, 35.25], [3.1, 9.01, 34.36], [3.1, 7.79, 33.46], [1.86, 7.79, 32.57], [1.86, 9.01, 31.68], [3.1, 9.01, 30.78], [3.1, 7.79, 29.9], [1.87, 7.81, 28.98], [1.87, 9.02, 28.02], [3.18, 9.02, 27.19], [3.66, 7.77, 26.52], [1.62, 7.79, 40.69], [3.01, 7.79, 39.92], [2.01, 5.35, 39.67], [1.85, 6.57, 38.82], [3.1, 6.57, 37.92], [3.1, 5.35, 37.03], [1.86, 5.35, 36.14], [1.86, 6.57, 35.25], [3.1, 6.57, 34.36], [3.1, 5.35, 33.46], [1.86, 5.35, 32.57], [1.86, 6.57, 31.68], [3.1, 6.57, 30.78], [3.11, 5.34, 29.9], [1.86, 5.37, 29.02], [1.87, 6.63, 28.1], [3.11, 6.55, 27.18], [2.68, 5.36, 26.3], [1.62, 5.35, 40.69], [3.01, 5.34, 39.92], [2.01, 2.9, 39.67], [1.85, 4.12, 38.82], [3.1, 4.12, 37.92], [3.1, 2.9, 37.03], [1.86, 2.9, 36.14], [1.86, 4.12, 35.25], [3.1, 4.12, 34.36], [3.1, 2.9, 33.46], [1.86, 2.9, 32.57], [1.86, 4.12, 31.68], [3.1, 4.12, 30.78], [3.11, 2.9, 29.88], [1.86, 2.9, 29.03], [1.86, 4.16, 28.18], [3.0, 4.14, 27.19], [2.56, 2.91, 26.47], [1.62, 2.9, 40.69], [3.01, 2.9, 39.92], [2.01, 0.46, 39.67], [1.85, 1.68, 38.82], [3.1, 1.68, 37.92], [3.1, 0.46, 37.03], [1.86, 0.46, 36.14], [1.86, 1.68, 35.25], [3.1, 1.68, 34.36], [3.1, 0.46, 33.46], [1.86, 0.46, 32.57], [1.86, 1.68, 31.68], [3.1, 1.68, 30.78], [3.1, 0.46, 29.9], [1.85, 0.43, 29.02], [1.85, 1.65, 28.19], [3.0, 1.67, 27.19], [2.68, 0.46, 26.31], [1.62, 0.46, 40.69], [3.01, 0.45, 39.92], [2.01, 10.24, 39.67], [1.85, 11.46, 38.82], [3.1, 11.46, 37.92], [3.1, 10.24, 37.03], [1.86, 10.24, 36.14], [1.86, 11.46, 35.25], [3.1, 11.46, 34.36], [3.1, 10.24, 33.46], [1.86, 10.24, 32.57], [1.86, 11.46, 31.68], [3.1, 11.46, 30.78], [3.1, 10.24, 29.9], [1.86, 10.21, 28.98], [1.87, 11.39, 28.1], [3.1, 11.48, 27.18], [3.65, 10.26, 26.51], [1.62, 10.24, 40.69], [3.01, 10.23, 39.92], [4.49, 7.79, 39.67], [4.34, 9.01, 38.82], [0.62, 9.01, 37.92], [0.62, 7.79, 37.03], [4.34, 7.79, 36.14], [4.34, 9.01, 35.25], [0.62, 9.01, 34.36], [0.62, 7.79, 33.46], [4.34, 7.79, 32.57], [4.34, 9.01, 31.68], [0.62, 9.01, 30.78], [0.62, 7.79, 29.89], [4.34, 7.77, 29.03], [4.35, 9.02, 28.22], [0.55, 9.02, 27.2], [0.08, 7.78, 26.55], [4.11, 7.79, 40.69], [0.53, 7.79, 39.92], [4.49, 5.35, 39.67], [4.34, 6.57, 38.82], [0.62, 6.57, 37.92], [0.62, 5.35, 37.03], [4.34, 5.35, 36.14], [4.34, 6.57, 35.25], [0.62, 6.57, 34.36], [0.62, 5.35, 33.46], [4.34, 5.35, 32.57], [4.34, 6.57, 31.68], [0.62, 6.57, 30.78], [0.62, 5.34, 29.9], [4.35, 5.32, 29.0], [4.34, 6.47, 28.12], [0.63, 6.55, 27.21], [0.99, 5.37, 26.32], [4.11, 5.35, 40.69], [0.53, 5.34, 39.92], [4.49, 2.9, 39.67], [4.34, 4.12, 38.82], [0.62, 4.12, 37.92], [0.62, 2.9, 37.03], [4.34, 2.9, 36.14], [4.34, 4.12, 35.25], [0.62, 4.12, 34.36], [0.62, 2.9, 33.46], [4.34, 2.9, 32.57], [4.34, 4.12, 31.68], [0.62, 4.12, 30.78], [0.61, 2.9, 29.88], [4.34, 2.91, 28.93], [4.33, 4.13, 28.02], [0.68, 4.16, 27.17], [1.11, 2.91, 26.48], [4.11, 2.9, 40.69], [0.53, 2.9, 39.92], [4.49, 0.46, 39.67], [4.34, 1.68, 38.82], [0.62, 1.68, 37.92], [0.62, 0.46, 37.03], [4.34, 0.46, 36.14], [4.34, 1.68, 35.25], [0.62, 1.68, 34.36], [0.62, 0.46, 33.46], [4.34, 0.46, 32.57], [4.34, 1.68, 31.68], [0.62, 1.68, 30.78], [0.61, 0.46, 29.9], [4.34, 0.5, 28.99], [4.34, 1.69, 28.01], [0.68, 1.67, 27.17], [0.99, 0.45, 26.32], [4.11, 0.46, 40.69], [0.53, 0.45, 39.92], [4.49, 10.24, 39.67], [4.34, 11.46, 38.82], [0.62, 11.46, 37.92], [0.62, 10.24, 37.03], [4.34, 10.24, 36.14], [4.34, 11.46, 35.25], [0.62, 11.46, 34.36], [0.62, 10.24, 33.46], [4.34, 10.24, 32.57], [4.34, 11.46, 31.68], [0.62, 11.46, 30.78], [0.62, 10.24, 29.89], [4.35, 10.27, 29.03], [4.34, 11.56, 28.12], [0.63, 11.49, 27.2], [0.07, 10.26, 26.54], [4.11, 10.24, 40.69], [0.53, 10.23, 39.92]], "relaxed_positions_A": [[3.48, 3.05, 7.31], [1.5, 9.16, 7.32], [0.0, 12.22, 7.68], [0.0, 6.11, 7.68], [3.51, 0.93, 7.38], [1.46, 11.28, 7.38], [1.46, 7.04, 7.38], [3.51, 5.17, 7.38], [0.9, 3.06, 8.81], [4.07, 9.17, 8.81], [2.48, 12.22, 8.73], [2.49, 6.11, 8.73], [0.89, 0.98, 8.9], [4.08, 11.24, 8.9], [4.08, 7.09, 8.9], [0.89, 5.13, 8.9], [3.35, 3.06, 10.26], [1.62, 9.17, 10.26], [4.97, 12.22, 10.35], [4.97, 6.11, 10.35], [3.33, 0.95, 10.28], [1.64, 11.28, 10.28], [1.64, 7.06, 10.28], [3.33, 5.16, 10.28], [0.84, 3.06, 11.72], [4.13, 9.17, 11.72], [2.48, 0.0, 11.71], [2.48, 6.11, 11.71], [0.83, 0.96, 11.74], [4.14, 11.27, 11.74], [4.14, 7.07, 11.74], [0.83, 5.16, 11.74], [3.31, 3.06, 13.16], [1.66, 9.17, 13.16], [0.0, 0.0, 13.16], [0.0, 6.11, 13.16], [3.31, 0.95, 13.16], [1.66, 11.27, 13.16], [1.66, 7.07, 13.16], [3.31, 5.16, 13.16], [0.83, 3.06, 14.6], [4.14, 9.17, 14.6], [2.48, 0.0, 14.6], [2.48, 6.11, 14.6], [0.83, 0.95, 14.6], [4.14, 11.27, 14.6], [4.14, 7.07, 14.6], [0.83, 5.16, 14.6], [3.31, 3.06, 16.03], [1.66, 9.17, 16.03], [0.0, 0.0, 16.03], [0.0, 6.11, 16.03], [3.31, 0.95, 16.03], [1.66, 11.27, 16.03], [1.66, 7.07, 16.03], [3.31, 5.16, 16.03], [0.83, 3.06, 17.47], [4.14, 9.17, 17.47], [2.48, 0.0, 17.47], [2.48, 6.11, 17.47], [0.83, 0.95, 17.47], [4.14, 11.27, 17.47], [4.14, 7.07, 17.47], [0.83, 5.16, 17.47], [3.31, 3.06, 18.9], [1.66, 9.17, 18.9], [0.0, 0.0, 18.9], [0.0, 6.11, 18.9], [3.31, 0.95, 18.9], [1.66, 11.27, 18.9], [1.66, 7.07, 18.9], [3.31, 5.16, 18.9], [0.84, 3.05, 20.34], [4.14, 9.16, 20.37], [2.49, 12.22, 20.33], [2.48, 6.09, 20.34], [0.83, 0.96, 20.34], [4.14, 11.28, 20.33], [4.14, 7.04, 20.35], [0.83, 5.13, 20.32], [3.36, 3.03, 21.77], [1.66, 9.14, 21.78], [0.01, 12.21, 21.76], [0.01, 6.07, 21.77], [3.32, 0.95, 21.83], [1.66, 11.26, 21.7], [1.66, 7.02, 21.73], [3.32, 5.11, 21.81], [0.95, 3.01, 23.28], [4.18, 9.12, 23.3], [2.48, 12.06, 23.22], [2.48, 6.17, 23.22], [0.87, 0.94, 23.22], [4.15, 11.28, 23.2], [4.15, 6.96, 23.23], [0.87, 5.07, 23.2], [3.5, 2.97, 24.51], [1.7, 9.1, 24.58], [0.13, 12.15, 24.59], [0.13, 6.04, 24.6], [3.33, 0.61, 25.02], [1.56, 11.08, 24.38], [1.57, 7.12, 24.43], [3.34, 5.33, 25.02], [2.02, 7.85, 39.69], [1.86, 9.07, 38.84], [3.11, 9.07, 37.94], [3.11, 7.85, 37.06], [1.87, 7.85, 36.16], [1.87, 9.07, 35.27], [3.11, 9.07, 34.38], [3.11, 7.85, 33.49], [1.87, 7.85, 32.59], [1.87, 9.07, 31.7], [3.11, 9.07, 30.8], [3.11, 7.85, 29.91], [1.88, 7.87, 28.99], [1.87, 9.07, 28.03], [3.2, 9.07, 27.21], [3.66, 7.83, 26.52], [1.63, 7.85, 40.71], [3.02, 7.84, 39.94], [2.02, 5.4, 39.69], [1.86, 6.63, 38.84], [3.11, 6.62, 37.94], [3.11, 5.4, 37.06], [1.87, 5.4, 36.16], [1.87, 6.62, 35.27], [3.11, 6.62, 34.38], [3.11, 5.4, 33.49], [1.87, 5.4, 32.59], [1.87, 6.62, 31.7], [3.11, 6.62, 30.8], [3.11, 5.4, 29.91], [1.87, 5.43, 29.03], [1.88, 6.69, 28.1], [3.12, 6.6, 27.18], [2.69, 5.41, 26.31], [1.63, 5.4, 40.71], [3.02, 5.4, 39.94], [2.02, 2.96, 39.69], [1.86, 4.18, 38.84], [3.11, 4.18, 37.94], [3.11, 2.96, 37.06], [1.87, 2.96, 36.16], [1.87, 4.18, 35.27], [3.11, 4.18, 34.38], [3.11, 2.96, 33.49], [1.87, 2.96, 32.59], [1.87, 4.18, 31.7], [3.11, 4.18, 30.8], [3.12, 2.96, 29.9], [1.87, 2.96, 29.05], [1.87, 4.21, 28.2], [3.02, 4.2, 27.2], [2.58, 2.96, 26.47], [1.63, 2.96, 40.71], [3.02, 2.95, 39.94], [2.02, 0.51, 39.69], [1.86, 1.74, 38.84], [3.11, 1.74, 37.94], [3.11, 0.51, 37.06], [1.87, 0.51, 36.16], [1.87, 1.74, 35.27], [3.11, 1.74, 34.38], [3.11, 0.51, 33.49], [1.87, 0.51, 32.59], [1.87, 1.74, 31.7], [3.11, 1.74, 30.8], [3.11, 0.52, 29.91], [1.87, 0.48, 29.03], [1.87, 1.71, 28.2], [3.01, 1.72, 27.2], [2.69, 0.52, 26.31], [1.63, 0.51, 40.71], [3.02, 0.51, 39.94], [2.02, 10.29, 39.69], [1.86, 11.51, 38.84], [3.11, 11.51, 37.94], [3.11, 10.29, 37.06], [1.87, 10.29, 36.16], [1.87, 11.51, 35.27], [3.11, 11.51, 34.38], [3.11, 10.29, 33.49], [1.87, 10.29, 32.59], [1.87, 11.51, 31.7], [3.11, 11.51, 30.8], [3.11, 10.29, 29.91], [1.87, 10.27, 28.99], [1.87, 11.45, 28.1], [3.11, 11.54, 27.18], [3.66, 10.32, 26.51], [1.63, 10.29, 40.71], [3.02, 10.29, 39.94], [4.5, 7.85, 39.69], [4.35, 9.07, 38.84], [0.63, 9.07, 37.94], [0.63, 7.85, 37.06], [4.35, 7.85, 36.16], [4.35, 9.07, 35.27], [0.63, 9.07, 34.38], [0.63, 7.85, 33.49], [4.35, 7.85, 32.59], [4.35, 9.07, 31.7], [0.63, 9.07, 30.8], [0.63, 7.84, 29.91], [4.35, 7.82, 29.05], [4.35, 9.07, 28.25], [0.54, 9.07, 27.22], [0.08, 7.83, 26.54], [4.12, 7.85, 40.71], [0.54, 7.84, 39.94], [4.5, 5.4, 39.69], [4.35, 6.63, 38.84], [0.63, 6.62, 37.94], [0.63, 5.4, 37.06], [4.35, 5.4, 36.16], [4.35, 6.62, 35.27], [0.63, 6.62, 34.38], [0.63, 5.4, 33.49], [4.35, 5.4, 32.59], [4.35, 6.62, 31.7], [0.63, 6.62, 30.8], [0.62, 5.4, 29.91], [4.35, 5.36, 29.01], [4.36, 6.52, 28.14], [0.64, 6.6, 27.21], [1.01, 5.41, 26.31], [4.12, 5.4, 40.71], [0.54, 5.4, 39.94], [4.5, 2.96, 39.69], [4.35, 4.18, 38.84], [0.63, 4.18, 37.94], [0.63, 2.96, 37.06], [4.35, 2.96, 36.16], [4.35, 4.18, 35.27], [0.63, 4.18, 34.38], [0.63, 2.96, 33.49], [4.35, 2.96, 32.59], [4.35, 4.18, 31.7], [0.63, 4.18, 30.8], [0.62, 2.96, 29.9], [4.35, 2.96, 28.95], [4.35, 4.18, 28.02], [0.69, 4.21, 27.18], [1.16, 2.96, 26.55], [4.12, 2.96, 40.71], [0.54, 2.95, 39.94], [4.5, 0.51, 39.69], [4.35, 1.74, 38.84], [0.63, 1.74, 37.94], [0.63, 0.51, 37.06], [4.35, 0.51, 36.16], [4.35, 1.74, 35.27], [0.63, 1.74, 34.38], [0.63, 0.51, 33.49], [4.35, 0.51, 32.59], [4.35, 1.74, 31.7], [0.63, 1.74, 30.8], [0.62, 0.52, 29.91], [4.35, 0.56, 29.01], [4.35, 1.75, 28.02], [0.69, 1.71, 27.18], [1.01, 0.51, 26.32], [4.12, 0.51, 40.71], [0.54, 0.51, 39.94], [4.5, 10.29, 39.69], [4.35, 11.51, 38.84], [0.63, 11.51, 37.94], [0.63, 10.29, 37.06], [4.35, 10.29, 36.16], [4.35, 11.51, 35.27], [0.63, 11.51, 34.38], [0.63, 10.29, 33.49], [4.35, 10.29, 32.59], [4.35, 11.51, 31.7], [0.63, 11.51, 30.8], [0.63, 10.3, 29.91], [4.35, 10.33, 29.05], [4.35, 11.62, 28.14], [0.63, 11.55, 27.21], [0.08, 10.31, 26.54], [4.12, 10.29, 40.71], [0.54, 10.29, 39.94]], "largest_force_eV_per_A": 0.125}, "notes_on_the_results": {"warnings": ["Alone, the slab of C has states deep in its gap, as a face that isn't fully reconstructed does. Its bare levels, the dipole and the work may therefore be far from a real surface's, and so may the line-up where the crystals hardly bond."]}, "run_times": ["structure search with the learned potential PET-MAD and D3 (284 atoms): 771 s on 16 vCPUs (Intel Xeon).", "r²SCAN+rVV10 potentials and edges of a bulk crystal in our DFT code, 2 runs (2 to 8 atoms): 3 to 7 s each on 16 vCPUs (AMD EPYC).", "HSE06 band edges of a bulk crystal in our DFT code, 2 runs (2 to 8 atoms): 4 to 8 s each on 16 vCPUs (AMD EPYC).", "r²SCAN+rVV10 relaxation of a slab in our DFT code, 3 runs (104 to 284 atoms): 100 to 1,848 s each on 16 vCPUs (AMD EPYC).", "r²SCAN+rVV10 single point of a slab in our DFT code, 3 runs (104 to 284 atoms): 38 to 177 s each on 16 vCPUs (AMD EPYC)."]}